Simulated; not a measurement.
{"series": "Mn clusters on bare GaAs(110)", "what_changes": "the number of atoms", "about": "These values are gathered from the members' own records, and the series may have further members that aren't given here. A pair of members is compared in the methods that have both. The methods disagree on it if two put it in opposite orders, each by more than any stated margin, and it's otherwise too close to tell if one is within that margin. Signs are counted likewise. A percentage is null where the mean size is within the margin. Agreement between methods doesn't show that they're right.", "quantities": [{"quantity": "heaped less flat, for the whole cluster (positive if flat is lower), in eV", "methods_and_checks": ["Slab DFT in our DFT code, on the lowest flat and heaped clusters that a search with learned potentials and DFT found. Each semilocal method relaxed those, and any hybrid's or VASP's values are single points. A positive binding is a gain. One that breaks or much stretches a bond of the slab counts as reacted, and is used only where no other was found, or where most clusters react. A cluster is heaped if an atom sits on top of others, or stands over 1.2 Å above one and clearly further from the slab, so an upright one counts. Any other is called flat, and can be tilted, puckered or even three-dimensional. Either may be a saddle. This method missed our own marks against measurements. In r²SCAN+rVV10, dimers' binding on metals had a median error of 47% (0.09 eV; always guessing the measured median gives 34%), too strong in 6 of 14, with the right sign in 10 of 11 changes over 0.1 eV. Lone atoms' binding, nearly all on metals, had a median error of 26% (0.53 eV; always guessing the measured median gives 15%), too strong in 21 of 26, with the right sign in 48 of 62 changes over 0.1 eV. Whether the flat cluster of six is the lower gave the observed wetting in 50 of 59 pairs, and wrongly said 'wets' in 9 and 'does not wet' in 0, while guessing that metals alone are wetted gets 50. No nitride, silica or passivated face was among these. The search can miss a form's lowest cluster, and the slab, its mesh or a sheet's cell can be too small. A search of twice the effort from another seed, on 25 random pairs whose surface mostly stays intact, ended over 0.1 eV lower for 8 of 129 structures and as much higher for 1 (by at most 1.2 eV, or 11% of that one's binding against free atoms). It found 6 forms that the first hadn't, and missed 3. With a denser mesh (and a metal one layer thicker) or a wider sheet, the binding per atom of 12 clusters of four against free atoms moved by at most 0.09 eV (2%). Heaped less flat moved by at most 0.11 eV (10% of its mean size), but for one case whose new search missed the lowest heap, by 2.0 eV."], "members": [{"member": "2 atoms", "note": "Its heaped form reaches 2.4 Å deeper than the flat one, into the surface or a hollow of it, and so isn't a mound on top. Its own record lists doubts.", "r²SCAN+rVV10": -0.19, "PBEsol": -0.45, "rev-vdW-DF2": -0.38, "HSE06+D3(BJ)": -0.11}, {"member": "3 atoms", "note": "Its heaped form reaches 2.4 Å deeper than the flat one, into the surface or a hollow of it, and so isn't a mound on top. A reacted structure lies 0.6 eV lower in r²SCAN+rVV10. Its own record lists doubts.", "r²SCAN+rVV10": 0.22, "PBEsol": -0.23, "rev-vdW-DF2": -0.11}, {"member": "4 atoms", "note": "Its flat form's atoms differ in height by 0.9 Å, so that form isn't a level layer. Its own record lists doubts.", "r²SCAN+rVV10": -0.11, "rev-vdW-DF2": 0.24, "HSE06+D3(BJ)": -0.27}, {"member": "5 atoms", "note": "Its flat form's atoms differ in height by 1.6 Å, so that form isn't a level layer. Its own record lists doubts.", "r²SCAN+rVV10": 0.71, "rev-vdW-DF2": 0.44}, {"member": "6 atoms", "note": "Its flat form's atoms differ in height by 1.0 Å, so that form isn't a level layer. Its own record lists doubts.", "r²SCAN+rVV10": 0.15, "PBEsol": 0.23, "rev-vdW-DF2": 0.18, "HSE06+D3(BJ)": 0.09}], "agreement": {"margin": 0.05, "all methods": {"on_each_member's_sign": {"agree": 3, "disagree": 2}, "on_each_pair's_order": {"agree": 6, "disagree": 4}}, "rev-vdW-DF2 against r²SCAN+rVV10": {"on_each_member's_sign": {"agree": 3, "disagree": 2}, "on_each_pair's_order": {"agree": 7, "disagree": 3}, "mean_difference": -0.082, "mean_absolute_difference_as_percent_of_the_mean_size": 84.8, "mean_absolute_difference_in_changes_between_members_as_percent_of_their_mean_size": 77.9}, "PBEsol against r²SCAN+rVV10": {"on_each_member's_sign": {"agree": 2, "disagree": 1}, "on_each_pair's_order": {"agree": 2, "disagree": 1}, "mean_difference": -0.21, "mean_absolute_difference_as_percent_of_the_mean_size": 141.1, "mean_absolute_difference_in_changes_between_members_as_percent_of_their_mean_size": 129.3}, "HSE06+D3(BJ) against r²SCAN+rVV10": {"on_each_member's_sign": {"agree": 3, "disagree": 0}, "on_each_pair's_order": {"agree": 2, "disagree": 1}, "mean_difference": -0.0467, "mean_absolute_difference_as_percent_of_the_mean_size": 66.7, "mean_absolute_difference_in_changes_between_members_as_percent_of_their_mean_size": 70.6}}}, {"quantity": "binding of the last atom, against a lone adatom, in eV", "methods_and_checks": ["Slab DFT in our DFT code, on the lowest flat and heaped clusters that a search with learned potentials and DFT found. Each semilocal method relaxed those, and any hybrid's or VASP's values are single points. A positive binding is a gain. One that breaks or much stretches a bond of the slab counts as reacted, and is used only where no other was found, or where most clusters react. A cluster is heaped if an atom sits on top of others, or stands over 1.2 Å above one and clearly further from the slab, so an upright one counts. Any other is called flat, and can be tilted, puckered or even three-dimensional. Either may be a saddle. This method missed our own marks against measurements. In r²SCAN+rVV10, dimers' binding on metals had a median error of 47% (0.09 eV; always guessing the measured median gives 34%), too strong in 6 of 14, with the right sign in 10 of 11 changes over 0.1 eV. Lone atoms' binding, nearly all on metals, had a median error of 26% (0.53 eV; always guessing the measured median gives 15%), too strong in 21 of 26, with the right sign in 48 of 62 changes over 0.1 eV. Whether the flat cluster of six is the lower gave the observed wetting in 50 of 59 pairs, and wrongly said 'wets' in 9 and 'does not wet' in 0, while guessing that metals alone are wetted gets 50. No nitride, silica or passivated face was among these. The search can miss a form's lowest cluster, and the slab, its mesh or a sheet's cell can be too small. A search of twice the effort from another seed, on 25 random pairs whose surface mostly stays intact, ended over 0.1 eV lower for 8 of 129 structures and as much higher for 1 (by at most 1.2 eV, or 11% of that one's binding against free atoms). It found 6 forms that the first hadn't, and missed 3. With a denser mesh (and a metal one layer thicker) or a wider sheet, the binding per atom of 12 clusters of four against free atoms moved by at most 0.09 eV (2%). Heaped less flat moved by at most 0.11 eV (10% of its mean size), but for one case whose new search missed the lowest heap, by 2.0 eV."], "members": [{"member": "2 atoms", "note": "Its heaped form reaches 2.4 Å deeper than the flat one, into the surface or a hollow of it, and so isn't a mound on top. Its own record lists doubts.", "r²SCAN+rVV10": 0.19, "PBEsol": 0.63, "rev-vdW-DF2": 0.54, "HSE06+D3(BJ)": -0.04}, {"member": "6 atoms", "note": "Its flat form's atoms differ in height by 1.0 Å, so that form isn't a level layer. Its own record lists doubts.", "r²SCAN+rVV10": 0.34, "rev-vdW-DF2": 0.75}], "agreement": {"margin": 0.05, "all methods": {"on_each_member's_sign": {"agree": 1, "disagree": 0, "too_close_to_tell": 1}, "on_each_pair's_order": {"agree": 1, "disagree": 0}}, "rev-vdW-DF2 against r²SCAN+rVV10": {"on_each_member's_sign": {"agree": 2, "disagree": 0}, "on_each_pair's_order": {"agree": 1, "disagree": 0}, "mean_difference": 0.38, "mean_absolute_difference_as_percent_of_the_mean_size": 143.4, "mean_absolute_difference_in_changes_between_members_as_percent_of_their_mean_size": 40.0}}}]}